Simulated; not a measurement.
{"material": "Cmcm ZrSi₂(010) on P2/c Lu₂WO₆(101)", "family": "metals on semiconductors and insulators", "design": {"substrate": "Lu2WO6", "film": "ZrSi2", "fit": 1}, "method": "One abrupt interface between two stoichiometric slabs in vacuum, at 0 K, with the film strained to the substrate. Indices are on the axes of each space group's standard setting. Each crystal was relaxed beforehand in r²SCAN+rVV10 in VASP. The learned potential PET-MAD ranked its faces and endings, and with D3 chose the arrangement, and but for magnetic metals and some other magnets set the film's thinning and inner displacements and each slab's far face, which DFT holds as they are. r²SCAN+rVV10 in our DFT code (PAW, 480 eV, dipole correction) relaxed up to 6 Å on each side of the interface, and the same atoms of each slab alone, for up to three pairs of endings. The values are those of the pair with the highest work of separation less the cost of its two cuts, which is the potential's less what the bare slabs gain in DFT. Band edges are those of the unstrained bulk crystals in HSE06, plus any spin–orbit shift from r²SCAN in VASP, lined up by the atoms' potentials in each slab's middle, and followed to the interface along any field there.", "check_against_measurements": {"summary": "The barriers were compared with published measurements on 249 pairs, whatever face was measured and with a pair's two barriers related by its measured gap, and were 0.45 eV off for electrons and 0.53 for holes (root mean square), with the largest misses on wide gaps. Their differences between two substrates under one metal beat predicting none, though for electrons only narrowly without the gaps of over 5 eV, but those between two metals on one substrate didn't: they were 0.44 eV off against 0.38, though 70% of those measured at 0.2 eV or more had the right sign. The works were compared with those of 62 pairs, mostly from liquid drops on ceramics or glass and then raised by 28% (the median by which the solid metals' calculated surface energies exceed their liquids' measured surface tensions), and were 0.76 J/m² too high on average, most of all on nitrides, SiC and diamond, and their differences were worse than predicting none (1.04 against 0.54 J/m²). The dipole is unchecked. Where two metals' barriers were calculated to differ by 0.65 eV or more, the measured difference was typically a third of that, so a ranking of metals is the calculation's, and may not hold in real contacts. The 25 electron barriers that were calculated at 0.6 eV or less, with 1.5 eV or more for holes, were 0.5 eV too low on average. About a fifth of the library was added after this comparison: most of its magnets, ordered alloys and semimetals, every crystal of over 24 atoms, and those with Pr, Nd or a noble gas. Eleven electron barriers with those metals, seven of them Cr's, were then 0.77 eV off, or 0.43 without Cr on BN, which was 2.2 eV too low. Three more were stopped unfinished.", "properties": {"electron barrier": {"bar": "missed, with an error in a change of substrate of 0.63 eV, against a bar of 0.40 and 1.31 for predicting no change", "least_change_taken_as_resolved": "0.65 eV"}, "hole barrier": {"bar": "missed, with an error in a change of substrate of 0.80 eV, against a bar of 0.40 and 1.71 for predicting no change", "least_change_taken_as_resolved": "0.8 eV"}}, "failed": {"a barrier's change between two metals on one substrate": "an error of 0.44 eV, against a bar of 0.40 and 0.38 for predicting no change", "work of separation": "an error in a change of 1.04 J/m², against a bar of 0.45 and 0.54 for predicting no change"}}, "known_limit": "Against measurements of liquid metals on crystals with a gap, this method's works of separation did worse than predicting no change. They are those of ideal, clean faces, and can be many times the measured ones, above all on diamond, SiC and nitrides. Where our DFT code holds a lanthanide's 4f shell in the core, it uses pslibrary's PAW files with an added f projector. That projector was set by agreement with VASP, so a repeat in VASP isn't wholly independent.", "warnings": ["The 4f electrons of Lu are held in the core, as for a trivalent atom, by pslibrary's PAW files with an added f projector that was set by agreement with VASP.", "Only those faces of Lu₂WO₆ that have small cells were tried, so it may have one of lower energy.", "Nothing tests how far the two crystals would react in time, or whether this interface could be grown. Other faces, endings or oxygen contents can give very different values."], "caution": "Some of these results are doubtful; see the notes after them.", "substrate": {"formula": "Lu2WO6", "space_group": "P2/c", "lattice_lengths_A": [7.454, 5.209, 11.105], "face": "(101)", "cells_in_the_ending": 1, "outer_planes_before_relaxing": "O, O₅ at 0.6 Å, LuW at 1.3 Å, Lu₃ at 1.6 Å (the cut goes through a plane of O₆, and leaves it partly filled, with O)", "on_the_relaxed_bare_face": "each element's outermost atom lies at a depth of 0.0 Å for O, 1.1 Å for W and 1.2 Å for Lu", "hse06_gap_eV": 4.74, "r2scan_rvv10_gap_without_spin_orbit_coupling_eV": 3.73, "spin_orbit_coupling_included": true, "bare_ionisation_energy_eV": 9.21, "bare_electron_affinity_eV": 4.47}, "film": {"formula": "ZrSi2", "space_group": "Cmcm", "lattice_lengths_A": [3.682, 14.811, 3.664], "face": "(010)", "cells_in_the_ending": 1, "outer_planes_before_relaxing": "Zr, Si at 0.8 Å, Si at 2.3 Å", "on_the_relaxed_bare_face": "each element's outermost atom lies at a depth of 0.0 Å for Si and 0.9 Å for Zr", "note": "The lattice lengths are the unstrained crystal's, and the bare levels the strained film's.", "bare_work_function_eV": 4.36}, "fit": "6 cells of ZrSi₂(010) on 1 of Lu₂WO₆(101), with [101] along [010], in 77.5 Å² and 198 atoms; the film is strained by +0.3% and −4.5% in the plane and +2.0% along its normal", "values": {"electron_barrier_eV": 0.37, "hole_barrier_eV": 4.37, "work_of_separation_J_per_m2": 2.38, "shortest_distance_across_A": 2.0, "interface_dipole_eV": -0.48}, "standard_errors": {}, "definitions": {"electron_barrier_eV": "The substrate's conduction edge less the Fermi level.", "hole_barrier_eV": "The Fermi level less the substrate's valence edge.", "work_of_separation_J_per_m2": "The energy to part the interface into two relaxed slabs, with the film still strained.", "shortest_distance_across_A": "The shortest distance between an atom of the substrate and one of the film.", "interface_dipole_eV": "How far joining raises the film's levels against the substrate's, from where a common vacuum level puts them."}, "search": ["the learned potential PET-MAD, with D3's dispersion, relaxed 64 placings of 6 pairs of endings, and has a work of separation of 2.71 J/m² for this one", "Lu₂WO₆ ends, before relaxing and in one cell of its face, in O, O₅ at 0.6 Å, LuW at 1.3 Å, Lu₃ at 1.6 Å (the cut goes through a plane of O₆, and leaves it partly filled, with O)", "ZrSi₂ ends, before relaxing and in one cell of its face, in Zr, Si at 0.8 Å, Si at 2.3 Å"], "other_endings": ["in the same DFT with Lu₂WO₆ ending in O, O₅ at 0.7 Å, LuW at 1.4 Å, Lu₃ at 1.7 Å (the cut goes through a plane of O₆, and leaves it partly filled, with O), which ranks 0.22 J/m² behind: electron barrier 0.46 eV, hole barrier 4.28 eV, dipole −0.08 eV and work of separation 2.25 J/m², with a bare ionisation energy of 8.72 eV for Lu₂WO₆ and Zr–O nearest across (its joined cell's furthest atom, of O, moved 0.74 Å; less sure, for a rearranged bare slab and an unsettled relaxation)", "in the same DFT with Lu₂WO₆ ending in O, O₅ at 0.7 Å, LuW at 1.4 Å, Lu₃ at 1.7 Å (the cut goes through a plane of O₆, and leaves it partly filled, with O) and ZrSi₂ ending in Si, Zr at 0.8 Å, Si₂ at 2.9 Å, which ranks 0.92 J/m² behind: electron barrier 0.48 eV, hole barrier 4.27 eV, dipole −0.06 eV and work of separation 1.74 J/m², with a bare ionisation energy of 8.72 eV for Lu₂WO₆, a bare work function of 4.39 eV for ZrSi₂ and Si–O nearest across (its joined cell's furthest atom, of Si, moved 0.64 Å; less sure, for a rearranged bare slab and an unsettled relaxation)"], "bonding": "shortest distance across 2.00 Å (Zr–O, the film's atom first); contacts within 1.17 times their covalent radii and 0.7 Å of both atoms' shortest: Zr–O 7.7 per nm² at 2.00–2.13 Å", "structure": {"cell_A": [[5.209, 0.0, 0.0], [0.0, 14.885, 0.0], [0.0, 0.0, 48.0]], "symbols": "O O O O O O W Lu Lu Lu Lu W O O O O O O O O O O O O W Lu Lu Lu Lu W O O O O O O O O O O O O W Lu Lu Lu Lu W O O O O O O O O O O O O W Lu Lu Lu Lu W O O O O O O O O O O O O W Lu Lu Lu Lu W O O O O O O O O O O O O W Lu Lu Lu Lu W O O O O O O O O O O O O W Lu Lu Lu Lu W O O O O O O Si Si Zr Si Si Zr Si Si Zr Si Si Zr Si Si Zr Si Si Zr Si Si Zr Si Si Zr Si Si Zr Si Si Zr Si Si Zr Si Si Zr Si Si Zr Si Si Zr Si Si Zr Si Si Zr Si Si Zr Si Si Zr Si Si Zr Si Si Zr Si Si Zr Si Si Zr Si Si Zr Si Si Zr", "substrate_atoms": 126, "positions_from_the_learned_potential_A": [[2.99, 2.24, 7.31], [2.6, 14.4, 7.57], [0.14, 6.97, 7.52], [2.94, 9.7, 7.59], [0.24, 1.16, 7.62], [4.89, 11.63, 7.68], [3.77, 0.77, 8.17], [1.45, 8.28, 8.44], [1.01, 13.19, 8.68], [4.2, 5.75, 8.61], [1.48, 2.62, 8.74], [3.9, 10.63, 8.78], [4.51, 14.28, 9.34], [5.16, 9.41, 9.42], [3.24, 1.66, 9.72], [0.34, 4.3, 9.33], [2.62, 11.86, 9.44], [2.47, 6.71, 9.49], [2.66, 9.35, 10.17], [2.79, 4.31, 10.14], [5.15, 11.84, 10.26], [1.84, 14.3, 10.42], [5.13, 6.58, 10.34], [0.64, 1.72, 10.51], [1.4, 5.45, 10.75], [3.68, 13.16, 11.05], [4.19, 2.97, 11.33], [1.23, 10.49, 11.27], [3.61, 7.87, 11.35], [1.29, 0.52, 11.78], [0.75, 4.26, 11.97], [1.94, 6.59, 12.07], [5.06, 14.34, 12.26], [5.04, 9.16, 12.31], [2.68, 1.75, 12.38], [2.82, 11.59, 12.38], [2.41, 14.23, 12.89], [2.5, 9.19, 12.97], [0.19, 1.78, 12.99], [3.39, 4.29, 13.08], [0.17, 11.48, 13.08], [4.48, 6.65, 13.18], [3.93, 10.38, 13.54], [1.64, 3.17, 13.83], [0.96, 7.9, 14.0], [3.97, 0.46, 14.0], [1.64, 12.64, 14.16], [3.93, 5.43, 14.45], [4.48, 9.16, 14.81], [0.17, 4.33, 14.91], [3.39, 11.51, 14.91], [0.19, 14.02, 15.0], [2.5, 6.62, 15.02], [2.41, 1.57, 15.1], [2.8, 4.21, 15.58], [2.7, 14.05, 15.66], [5.02, 6.64, 15.68], [1.82, 9.15, 15.76], [5.04, 1.45, 15.76], [0.73, 11.51, 15.87], [1.28, 0.35, 16.23], [3.57, 8.03, 16.52], [4.25, 12.76, 16.68], [1.24, 5.32, 16.68], [3.57, 2.61, 16.85], [1.28, 10.29, 17.13], [0.73, 14.02, 17.5], [5.04, 9.19, 17.6], [1.82, 1.49, 17.6], [5.02, 4.0, 17.68], [2.7, 11.48, 17.71], [2.8, 6.43, 17.79], [2.41, 9.07, 18.26], [2.5, 4.02, 18.34], [0.19, 11.5, 18.37], [3.39, 14.01, 18.45], [0.17, 6.31, 18.45], [4.48, 1.48, 18.55], [3.93, 5.21, 18.92], [1.64, 12.89, 19.2], [0.96, 2.74, 19.37], [3.97, 10.18, 19.37], [1.64, 7.47, 19.54], [3.93, 0.26, 19.82], [4.48, 3.99, 20.19], [0.17, 14.05, 20.29], [3.39, 6.35, 20.29], [0.19, 8.86, 20.37], [2.53, 1.43, 20.44], [2.41, 11.29, 20.52], [2.81, 13.92, 21.02], [2.68, 8.87, 21.12], [5.05, 1.48, 21.07], [1.88, 3.97, 21.17], [5.06, 11.17, 21.21], [0.68, 6.3, 21.23], [1.29, 10.08, 21.65], [3.61, 2.82, 21.93], [4.24, 7.58, 22.01], [1.24, 0.18, 22.04], [3.62, 12.36, 22.23], [1.29, 5.11, 22.45], [0.61, 8.92, 22.95], [5.12, 3.98, 23.01], [1.92, 11.19, 23.02], [5.13, 13.71, 23.16], [2.65, 6.3, 23.05], [2.72, 1.29, 23.25], [2.44, 3.9, 23.73], [2.66, 13.68, 23.88], [0.11, 6.35, 23.72], [3.25, 8.72, 24.09], [0.04, 1.26, 23.88], [4.59, 11.34, 24.27], [3.94, 0.07, 24.41], [1.48, 7.65, 24.62], [1.09, 12.52, 24.72], [3.95, 5.07, 24.68], [1.49, 2.41, 24.86], [3.9, 9.97, 25.21], [4.9, 14.0, 25.77], [0.1, 8.83, 25.79], [2.95, 0.97, 25.8], [5.2, 3.7, 25.78], [2.36, 10.97, 25.71], [2.58, 6.26, 25.83], [1.28, 14.88, 40.68], [1.26, 12.39, 40.69], [2.57, 13.63, 38.48], [5.18, 13.63, 37.68], [3.87, 14.87, 36.14], [1.27, 14.87, 35.29], [2.57, 1.23, 33.13], [2.57, 13.63, 33.13], [1.28, 12.39, 30.98], [1.29, 14.86, 30.1], [2.52, 13.58, 28.49], [2.64, 1.19, 27.89], [1.28, 9.91, 40.68], [1.26, 7.43, 40.69], [2.57, 8.67, 38.48], [5.18, 8.67, 37.68], [3.87, 9.91, 36.14], [1.27, 9.91, 35.29], [2.57, 11.15, 33.13], [2.57, 8.67, 33.13], [1.25, 7.43, 30.99], [1.24, 9.93, 30.13], [2.51, 8.64, 28.62], [2.6, 11.07, 27.83], [3.88, 12.4, 40.68], [3.87, 9.91, 40.69], [5.18, 11.15, 38.48], [2.57, 11.15, 37.68], [1.27, 12.39, 36.14], [3.87, 12.39, 35.29], [5.17, 13.63, 33.13], [5.18, 11.15, 33.13], [3.85, 9.92, 30.98], [3.88, 12.39, 30.08], [5.21, 11.21, 28.5], [5.12, 13.69, 27.85], [1.28, 4.95, 40.68], [1.26, 2.47, 40.69], [2.57, 3.71, 38.48], [5.18, 3.71, 37.68], [3.87, 4.95, 36.14], [1.27, 4.95, 35.29], [2.57, 6.19, 33.13], [2.57, 3.71, 33.13], [1.27, 2.46, 30.98], [1.28, 4.94, 30.09], [2.57, 3.69, 28.48], [2.57, 6.19, 27.84], [3.88, 7.43, 40.68], [3.87, 4.95, 40.69], [5.18, 6.19, 38.48], [2.57, 6.19, 37.68], [1.27, 7.43, 36.14], [3.87, 7.43, 35.29], [5.17, 8.67, 33.13], [5.18, 6.19, 33.13], [3.88, 4.95, 30.99], [3.86, 7.42, 30.15], [5.17, 6.21, 28.56], [5.1, 8.73, 27.9], [3.88, 2.47, 40.68], [3.87, 14.87, 40.69], [5.18, 1.23, 38.48], [2.57, 1.23, 37.68], [1.27, 2.46, 36.14], [3.87, 2.47, 35.29], [5.17, 3.71, 33.13], [5.18, 1.23, 33.13], [3.88, 14.87, 30.98], [3.87, 2.48, 30.1], [0.02, 1.26, 28.57], [5.18, 3.72, 27.8]], "relaxed_positions_A": [[2.99, 2.24, 7.31], [2.6, 14.4, 7.57], [0.14, 6.97, 7.52], [2.94, 9.7, 7.59], [0.24, 1.16, 7.62], [4.89, 11.63, 7.68], [3.77, 0.77, 8.17], [1.45, 8.28, 8.44], [1.01, 13.19, 8.68], [4.2, 5.75, 8.61], [1.48, 2.62, 8.74], [3.9, 10.63, 8.78], [4.51, 14.28, 9.34], [5.16, 9.41, 9.42], [3.24, 1.66, 9.72], [0.34, 4.3, 9.33], [2.62, 11.86, 9.44], [2.47, 6.71, 9.49], [2.66, 9.35, 10.17], [2.79, 4.31, 10.14], [5.15, 11.84, 10.26], [1.84, 14.3, 10.42], [5.13, 6.58, 10.34], [0.64, 1.72, 10.51], [1.4, 5.45, 10.75], [3.68, 13.16, 11.05], [4.19, 2.97, 11.33], [1.23, 10.49, 11.27], [3.61, 7.87, 11.35], [1.29, 0.52, 11.78], [0.75, 4.26, 11.97], [1.94, 6.59, 12.07], [5.06, 14.34, 12.26], [5.04, 9.16, 12.31], [2.68, 1.75, 12.38], [2.82, 11.59, 12.38], [2.41, 14.23, 12.89], [2.5, 9.19, 12.97], [0.19, 1.78, 12.99], [3.39, 4.29, 13.08], [0.17, 11.48, 13.08], [4.48, 6.65, 13.18], [3.93, 10.38, 13.54], [1.64, 3.17, 13.83], [0.96, 7.9, 14.0], [3.97, 0.46, 14.0], [1.64, 12.64, 14.16], [3.93, 5.43, 14.45], [4.48, 9.16, 14.81], [0.17, 4.33, 14.91], [3.39, 11.51, 14.91], [0.19, 14.02, 15.0], [2.5, 6.62, 15.02], [2.41, 1.57, 15.1], [2.8, 4.21, 15.58], [2.7, 14.05, 15.66], [5.02, 6.64, 15.68], [1.82, 9.15, 15.76], [5.04, 1.45, 15.76], [0.73, 11.51, 15.87], [1.28, 0.35, 16.23], [3.57, 8.03, 16.52], [4.25, 12.76, 16.68], [1.24, 5.32, 16.68], [3.57, 2.61, 16.85], [1.28, 10.29, 17.13], [0.73, 14.02, 17.5], [5.04, 9.19, 17.6], [1.82, 1.49, 17.6], [5.02, 4.0, 17.68], [2.7, 11.48, 17.71], [2.8, 6.43, 17.79], [2.41, 9.07, 18.26], [2.5, 4.02, 18.34], [0.19, 11.5, 18.37], [3.39, 14.01, 18.45], [0.17, 6.31, 18.45], [4.48, 1.48, 18.55], [3.93, 5.21, 18.92], [1.64, 12.89, 19.2], [0.96, 2.74, 19.37], [3.97, 10.18, 19.37], [1.64, 7.47, 19.54], [3.93, 0.26, 19.82], [4.48, 3.99, 20.19], [0.17, 14.05, 20.29], [3.39, 6.35, 20.29], [0.19, 8.86, 20.37], [2.51, 1.44, 20.4], [2.42, 11.29, 20.47], [2.79, 13.92, 20.98], [2.7, 8.87, 21.07], [5.04, 1.49, 21.04], [1.87, 3.95, 21.14], [5.05, 11.17, 21.17], [0.69, 6.35, 21.21], [1.29, 10.08, 21.61], [3.59, 2.82, 21.92], [4.24, 7.59, 22.03], [1.23, 0.19, 22.04], [3.62, 12.38, 22.22], [1.28, 5.12, 22.43], [0.65, 8.91, 22.91], [5.06, 4.04, 22.94], [1.91, 11.21, 22.96], [5.12, 13.7, 23.08], [2.67, 6.31, 23.01], [2.71, 1.3, 23.18], [2.43, 3.9, 23.71], [2.62, 13.68, 23.81], [0.12, 6.39, 23.72], [3.29, 8.69, 24.02], [0.06, 1.27, 23.81], [4.57, 11.37, 24.15], [3.94, 0.07, 24.34], [1.51, 7.66, 24.58], [1.06, 12.53, 24.65], [3.95, 5.08, 24.62], [1.51, 2.37, 24.82], [3.9, 10.0, 25.13], [4.89, 14.0, 25.7], [0.15, 8.92, 25.72], [3.0, 0.97, 25.75], [5.22, 3.7, 25.68], [2.35, 10.96, 25.64], [2.6, 6.27, 25.76], [1.28, 14.88, 40.63], [1.27, 12.4, 40.64], [2.58, 13.64, 38.44], [5.18, 13.64, 37.64], [3.88, 14.87, 36.09], [1.27, 14.87, 35.24], [2.58, 1.23, 33.08], [2.58, 13.63, 33.08], [1.28, 12.39, 30.91], [1.3, 14.86, 30.03], [2.55, 13.59, 28.41], [2.64, 1.21, 27.83], [1.28, 9.92, 40.63], [1.27, 7.44, 40.64], [2.58, 8.67, 38.44], [5.18, 8.67, 37.64], [3.88, 9.91, 36.09], [1.27, 9.91, 35.24], [2.58, 11.15, 33.08], [2.58, 8.67, 33.08], [1.26, 7.44, 30.91], [1.25, 9.93, 30.06], [2.51, 8.64, 28.54], [2.61, 11.08, 27.75], [3.89, 12.4, 40.63], [3.88, 9.92, 40.64], [5.18, 11.16, 38.44], [2.58, 11.15, 37.64], [1.27, 12.39, 36.09], [3.88, 12.39, 35.24], [5.18, 13.63, 33.08], [5.18, 11.15, 33.08], [3.86, 9.92, 30.92], [3.88, 12.41, 30.02], [5.22, 11.21, 28.46], [5.14, 13.67, 27.77], [1.28, 4.96, 40.63], [1.27, 2.47, 40.64], [2.58, 3.71, 38.44], [5.18, 3.71, 37.64], [3.88, 4.95, 36.09], [1.27, 4.95, 35.24], [2.58, 6.19, 33.08], [2.58, 3.71, 33.08], [1.28, 2.47, 30.91], [1.28, 4.95, 30.05], [2.6, 3.71, 28.46], [2.57, 6.2, 27.76], [3.89, 7.44, 40.63], [3.88, 4.95, 40.64], [5.18, 6.19, 38.44], [2.58, 6.19, 37.64], [1.27, 7.43, 36.09], [3.88, 7.43, 35.24], [5.18, 8.67, 33.08], [5.18, 6.19, 33.08], [3.88, 4.95, 30.92], [3.87, 7.42, 30.07], [5.17, 6.21, 28.48], [5.11, 8.73, 27.8], [3.89, 2.48, 40.63], [3.88, 14.88, 40.64], [5.18, 1.23, 38.44], [2.58, 1.23, 37.64], [1.27, 2.47, 36.09], [3.88, 2.47, 35.24], [5.18, 3.71, 33.08], [5.18, 1.23, 33.08], [3.89, 14.87, 30.91], [3.89, 2.47, 30.05], [0.02, 1.25, 28.5], [5.21, 3.71, 27.7]], "largest_force_eV_per_A": 0.051}, "notes_on_the_results": {"warnings": ["The slab of Lu₂WO₆ carries a field, by which its levels are put 0.12 eV lower at the interface than in its middle. The values are less sure for that.", "Lu₂WO₆'s bare levels, and so the dipole, are those of its partly filled plane, and may be far from a real surface's. So may the line-up, where the crystals hardly bond.", "The joined cell has rearranged, moving an atom of O in Lu₂WO₆ by 2.6 Å, and another search could end elsewhere.", "The crystals have begun to react or mix, and the values include that. These atoms have lost at least half of their shortest bonds to their own crystal, and are bonded to the other: 1 O of Lu₂WO₆ (from W to Zr).", "Alone, the slab of Lu₂WO₆ has rearranged, moving an atom of O by 2.4 Å, much as in the joined cell. Its bare levels are that slab's, and the work is measured against it.", "Alone, the slab of ZrSi₂ has rearranged, moving an atom of Si by 1.7 Å. Its bare levels are that slab's, and the work is measured against it."]}, "run_times": ["structure search with the learned potential PET-MAD and D3 (198 atoms): 699 s on 16 vCPUs (AMD EPYC).", "r²SCAN+rVV10 potentials and edges of a bulk crystal in our DFT code (36 atoms): 31 s on 16 vCPUs (AMD EPYC).", "HSE06 band edges of a bulk crystal in our DFT code (36 atoms): 98 s on 60 vCPUs (AMD EPYC).", "r²SCAN+rVV10 relaxation of a slab in our DFT code, 10 runs (126 to 198 atoms): 495 to 17,022 s each on 16 vCPUs (AMD EPYC, Intel Xeon).", "r²SCAN+rVV10 single point of a slab in our DFT code, 5 runs (126 to 198 atoms): 284 to 5,535 s each on 16 vCPUs (AMD EPYC, Intel Xeon).", "r²SCAN+rVV10 relaxation of a slab in our DFT code, 2 runs (72 atoms): 76 to 797 s each on 16 vCPUs (Intel Xeon).", "r²SCAN+rVV10 single point of a slab in our DFT code, 2 runs (72 atoms): 59 to 71 s each on 16 vCPUs (Intel Xeon)."]}